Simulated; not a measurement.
{"formula": "MnCr2Te4", "space_group": "Fd-3m", "property": "Bader charges", "method": {"name": "r²SCAN+rVV10, with Bader's analysis of the density", "program": "our DFT code", "known_error": "In our tests on over 100 crystals, our DFT code's and VASP's mean charges of an element differed by 0.01 e in the median, and by about 0.3 e at most, in perchlorates, where our DFT code's match a calculation with all the electrons."}, "notes": ["A Bader charge is not an oxidation state: in a salt it's usually smaller, and in an alloy it also counts how the atoms share the space.", "Our own script averages the atoms' charges, and gives any maximum of the density on a bond between two like atoms of a non-metal or metalloid to those atoms.", "Electrons between the atoms, as in an electride, count as an atom's unless the density has a maximum there.", "The values leave out spin–orbit coupling.", "The remaining notes are on the crystal's structure and ground state.", "r²SCAN+rVV10 can give a metal moments that are too large, or that the real one lacks, and can choose the wrong order."], "caution": "The crystal's structure or ground state is in some doubt; see the notes after the results.", "structure": {"origin_choice": 2, "cell": {"a": 11.465}, "sites": [["Mn", "8a", 0.125, 0.125, 0.125], ["Cr", "16d", 0.5, 0.5, 0.5], ["Te", "32e", 0.2602, 0.2602, 0.2602]], "relaxed_in": "r²SCAN+rVV10", "starting_structure": "a guess, made by putting other elements into another crystal's structure, and relaxing or resizing it with learned potentials"}, "values": {"mean_charges_e": {"Mn": 0.95, "Cr": 1.04, "Te": -0.76}, "mean_basin_volumes_Å3": {"Mn": 17.1, "Cr": 12.4, "Te": 36.6}}, "ground_state": {"method": "r²SCAN+rVV10", "program": "our DFT code", "energy_above_hull_meV_per_atom": 0, "magnetic_order": "ferromagnetic"}, "notes_on_the_results": {"notes": ["The remaining notes are on the crystal's structure and ground state.", "The Mn ions lie on a symmetry axis and, by a rough count from the net moment, may have their d level partly filled, and no run started from a Jahn–Teller distortion that alternates from ion to ion. So r²SCAN+rVV10 could have missed a gap that needs such a distortion, or an order of the orbitals or charges.", "The ground state's bands, in r²SCAN+rVV10, touch or overlap only slightly, and that functional can close a real gap.", "Spin–orbit coupling takes the ground state's density of states at the Fermi level from 0.07 to 0.11 per eV per atom."]}, "run_times": {"this_property": ["Our DFT code, r²SCAN+rVV10 single point with Bader charges (14 atoms, 6×6×6 k-mesh, spin-polarised): 29 s on 16 vCPUs (Intel Xeon)."]}}